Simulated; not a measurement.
{"material": "Imma Zn₂SnO₄(101) [spinel (111)] on 4H SiC(0001)A", "family": "junctions of semiconductors and insulators", "design": {"substrate": "SiC 4H", "film": "Zn2SnO4", "fit": 1}, "method": "One abrupt interface between two stoichiometric slabs in vacuum, at 0 K, with the film strained to the substrate. Indices are on the axes of each space group's standard setting. Each crystal was relaxed beforehand in r²SCAN+rVV10 in VASP. The learned potential PET-MAD ranked its faces and endings, and with D3 chose the arrangement, and but for magnetic metals and some other magnets set the film's thinning and inner displacements and each slab's far face, which DFT holds as they are. r²SCAN+rVV10 in our DFT code (PAW, 480 eV, dipole correction) relaxed up to 6 Å on each side of the interface, and the same atoms of each slab alone, for up to three pairs of endings. The values are those of the pair with the highest work of separation less the cost of its two cuts, which is the potential's less what the bare slabs gain in DFT. That pair's bare film is then compared, by its shape, with a table, made once beforehand, of the substrates that this library's calculations relaxed for the same cut of its face. Here the most like of them lies clearly above the lowest in a cell that tiles this one, of those with no more paired anions. So the film is also started from that lowest slab, strained to fit, and relaxed and run in the same way as the search's. It ends 0.13 J/m² lower, so the work of separation, the film's bare levels and the dipole are that film's. The field that carries the film's band edges to the interface in the joined cell is still fitted with the search's own film. Band edges are those of the unstrained bulk crystals in HSE06, plus any spin–orbit shift, lined up by the atoms' potentials in each slab's middle, and followed to the interface along any field there. The spin–orbit shifts of Zn₂SnO₄ are from r²SCAN in VASP.", "check_against_measurements": {"summary": "The valence offsets were compared with published measurements on 103 pairs, whatever face was measured, and the conduction offsets on 40, many of them derived from measured gaps. They were 0.91 and 0.93 eV off (root mean square). Half of the valence offsets were within 0.38 eV, but 19 missed by over 1 eV, and the worst by 3.9 eV. Sorted afterwards, those with a face that is said to be made neutral by a partly filled plane, or with a warning of a field, did no better than predicting no change, and those with a gap of over 6 eV were about 1.2 eV off. The work and the dipole are unchecked. About a fifth of the library was added after this comparison: most of its magnets, ordered alloys and semimetals, every crystal of over 24 atoms, and those with Pr, Nd or a noble gas.", "properties": {"valence offset": {"bar": "missed, with a mean error in a change of 0.92 eV, against a bar of 0.35 and 1.76 for predicting no change", "least_change_taken_as_resolved": "0.95 eV"}, "conduction offset": {"bar": "missed, with a mean error in a change of 0.70 eV, against a bar of 0.35 and 1.42 for predicting no change", "least_change_taken_as_resolved": "0.95 eV"}}}, "known_limit": "Our DFT code often warns that a k-mesh, which is shifted off Γ, lacks the crystal's symmetry. For 107 bulk crystals with that warning, the HSE06 gaps were within 0.1 eV of VASP's. Its effect on the slabs is untested.", "warnings": ["Zn₂SnO₄ is a small ordered cell, which stands for a crystal whose mixed atoms are usually disordered. Its gap and band edges may differ from a random one's by a few tenths of an eV.", "Nothing tests how far the two crystals would react in time, or whether this interface could be grown. Other faces, endings or oxygen contents can give very different values."], "caution": "Some of these results are doubtful; see the notes after them.", "substrate": {"formula": "SiC", "space_group": "P6_3mc (4H)", "lattice_lengths_A": [3.074, 3.074, 10.063], "face": "(0001)A", "cells_in_the_ending": 4, "outer_planes_before_relaxing": "Si₃, C₄ at 0.6 Å, Si₄ at 2.5 Å", "on_the_relaxed_bare_face": "each element's outermost atom lies at a depth of 0.0 Å for Si and 0.3 Å for C", "hse06_gap_eV": 3.14, "r2scan_rvv10_gap_without_spin_orbit_coupling_eV": 2.57, "spin_orbit_coupling_included": false, "bare_ionisation_energy_eV": 5.19, "bare_electron_affinity_eV": 2.05}, "film": {"formula": "Zn2SnO4", "space_group": "Imma", "lattice_lengths_A": [5.984, 6.236, 8.66], "face": "(101)", "cells_in_the_ending": 2, "outer_planes_before_relaxing": "Zn, Zn₂ at 0.7 Å, O₈ at 1.3 Å, Zn₂Sn₄ at 2.5 Å", "on_the_relaxed_bare_face": "each element's outermost atom lies at a depth of 0.0 Å for Zn, 0.3 Å for O and 1.5 Å for Sn", "note": "The lattice lengths are the unstrained crystal's, and the bare levels the strained film's.", "hse06_gap_eV": 2.82, "r2scan_rvv10_gap_without_spin_orbit_coupling_eV": 1.53, "spin_orbit_coupling_included": true, "bare_ionisation_energy_eV": 7.31, "bare_electron_affinity_eV": 4.49}, "fit": "2 cells of Zn₂SnO₄(101) on 8 of SiC(0001)A, with [1-1-1] along [11-20], in 65.5 Å² and 300 atoms; the film is strained by +1.2% and −1.4% in the plane and +0.2% along its normal", "values": {"valence_offset_eV": null, "conduction_offset_eV": null, "work_of_separation_J_per_m2": 5.02, "shortest_distance_across_A": 1.71, "interface_dipole_eV": null, "alignment": null}, "standard_errors": {"valence_offset_eV": null, "conduction_offset_eV": null, "interface_dipole_eV": null}, "definitions": {"valence_offset_eV": "The film's valence edge less the substrate's.", "conduction_offset_eV": "The film's conduction edge less the substrate's.", "work_of_separation_J_per_m2": "The energy to part the interface into two relaxed slabs, with the film still strained.", "shortest_distance_across_A": "The shortest distance between an atom of the substrate and one of the film.", "interface_dipole_eV": "How far joining raises the film's levels against the substrate's, from where a common vacuum level puts them.", "standard_errors": "Rough allowances for tied endings, a field in a slab, charge in r²SCAN's bands or a semimetal's gap on the k-mesh. They aren't statistical, and leave out the method's own error."}, "search": ["the learned potential PET-MAD, with D3's dispersion, relaxed 48 placings of 3 pairs of endings, and has a work of separation of 5.14 J/m² for this one, against its own bare slabs", "SiC(0001)A is made neutral by a partly filled outer plane, and ends, before relaxing and in 4 cells of its face, in Si₃, C₄ at 0.6 Å, Si₄ at 2.5 Å", "Zn₂SnO₄(101) is made neutral by a partly filled outer plane, and ends, before relaxing and in 2 cells of its face, in Zn, Zn₂ at 0.7 Å, O₈ at 1.3 Å, Zn₂Sn₄ at 2.5 Å", "Zn₂SnO₄'s indices are on its ordered cell's axes, and its (101) is the (111) face of its parent spinel"], "other_endings": [], "bonding": "shortest distance across 1.71 Å (O–Si, the film's atom first); contacts within 1.17 times their covalent radii and 0.7 Å of both atoms' shortest: O–Si 9.2 per nm² at 1.71–1.79 Å, Zn–C 9.2 per nm² at 1.92–1.96 Å", "structure": {"cell_A": [[6.148, 0.0, 0.0], [0.0, 10.649, 0.0], [0.0, 0.0, 64.0]], "symbols": "Si C C C C Si Si Si Si C C C C Si Si Si Si C C C C Si Si Si Si C C C C Si Si Si Si C C C C Si Si Si Si C C C C Si Si Si Si C C C C Si Si Si Si C C C C Si Si Si Si C C C C Si Si Si Si C C C C Si Si Si Si C C C C Si Si Si Si C C C C Si Si Si Si C C C C Si Si Si Si C C C C Si Si Si Si C C C C Si Si Si Si C C C C Si Si Si Si C C C C Si Si Si Si C C C C Si Si Si Si C C C C Si Si Si Si C C C C Si Si Si Zn Zn Zn O O O O O O O O Zn Sn Sn Zn Sn Sn O O O O O O O O Zn Zn Zn Zn Zn Zn O O O O O O O O Zn Sn Sn Zn Sn Sn O O O O O O O O Zn Zn Zn Zn Zn Zn O O O O O O O O Zn Sn Sn Zn Sn Sn O O O O O O O O Zn Zn Zn Zn Zn Zn O O O O O O O O Zn Sn Sn Zn Sn Sn O O O O O O O O Zn Zn Zn Zn Zn Zn O O O O O O O O Zn Sn Sn Zn Sn Sn O O O O O O O O Zn Zn Zn", "substrate_atoms": 160, "positions_from_the_learned_potential_A": [[3.07, 1.77, 7.51], [4.51, 0.94, 8.44], [3.07, 3.44, 8.43], [1.63, 0.94, 8.44], [6.14, 3.55, 8.57], [6.14, 10.65, 8.78], [4.69, 2.71, 9.13], [3.07, 10.55, 9.13], [1.45, 2.71, 9.13], [6.15, 10.65, 10.84], [4.6, 2.66, 11.01], [3.07, 0.01, 11.01], [1.54, 2.66, 11.01], [1.55, 4.44, 11.58], [3.07, 1.77, 11.61], [4.6, 4.44, 11.58], [6.15, 1.76, 11.58], [1.54, 4.44, 13.48], [3.07, 1.77, 13.48], [4.61, 4.44, 13.48], [6.15, 1.77, 13.48], [0.0, 0.0, 14.1], [4.61, 2.66, 14.1], [3.07, -0.0, 14.1], [1.54, 2.66, 14.1], [0.0, 0.0, 15.99], [4.61, 2.66, 15.99], [3.07, -0.0, 15.99], [1.54, 2.66, 15.99], [4.61, 0.89, 16.62], [3.07, 3.55, 16.62], [1.54, 0.89, 16.62], [6.15, 3.55, 16.62], [4.61, 0.89, 18.51], [3.07, 3.55, 18.51], [1.54, 0.89, 18.51], [6.15, 3.55, 18.51], [0.0, 0.0, 19.13], [4.61, 2.66, 19.13], [3.07, -0.0, 19.13], [1.54, 2.66, 19.13], [0.0, 0.0, 21.02], [4.61, 2.66, 21.02], [3.07, -0.0, 21.02], [1.54, 2.66, 21.02], [1.54, 4.44, 21.65], [3.07, 1.77, 21.65], [4.61, 4.44, 21.65], [6.15, 1.77, 21.65], [1.54, 4.44, 23.54], [3.07, 1.77, 23.54], [4.61, 4.44, 23.54], [6.15, 1.77, 23.54], [0.0, 0.0, 24.16], [4.61, 2.66, 24.16], [3.07, -0.0, 24.16], [1.54, 2.66, 24.16], [0.0, 0.0, 26.05], [4.61, 2.66, 26.05], [3.07, -0.0, 26.05], [1.54, 2.66, 26.05], [4.61, 0.88, 26.69], [3.07, 3.55, 26.69], [1.54, 0.88, 26.68], [0.0, 3.55, 26.69], [4.61, 0.88, 28.58], [3.08, 3.55, 28.57], [1.53, 0.88, 28.53], [0.0, 3.55, 28.58], [0.01, 0.0, 29.21], [4.61, 2.66, 29.18], [3.05, 0.01, 29.23], [1.54, 2.64, 29.2], [0.07, 0.03, 31.06], [4.62, 2.65, 31.1], [2.98, 0.05, 31.08], [1.55, 2.56, 31.04], [3.06, 1.76, 31.67], [4.58, 4.45, 31.59], [0.04, 1.75, 31.6], [6.15, 7.1, 7.51], [1.44, 6.26, 8.44], [6.14, 8.76, 8.43], [4.7, 6.27, 8.44], [3.07, 8.87, 8.57], [3.07, 5.32, 8.78], [1.62, 8.03, 9.13], [6.14, 5.22, 9.13], [4.52, 8.04, 9.13], [3.07, 5.32, 10.84], [1.53, 7.98, 11.01], [6.15, 5.33, 11.01], [4.62, 7.98, 11.01], [4.62, 9.77, 11.58], [6.15, 7.1, 11.61], [1.52, 9.77, 11.58], [3.07, 7.09, 11.58], [4.61, 9.76, 13.48], [6.15, 7.1, 13.48], [1.54, 9.76, 13.48], [3.07, 7.1, 13.48], [3.07, 5.32, 14.1], [1.54, 7.99, 14.1], [6.15, 5.32, 14.1], [4.61, 7.99, 14.1], [3.07, 5.32, 15.99], [1.54, 7.99, 15.99], [6.15, 5.32, 15.99], [4.61, 7.99, 15.99], [1.54, 6.21, 16.62], [-0.0, 8.87, 16.62], [4.61, 6.21, 16.62], [3.07, 8.87, 16.62], [1.54, 6.21, 18.51], [-0.0, 8.87, 18.51], [4.61, 6.21, 18.51], [3.07, 8.87, 18.51], [3.07, 5.32, 19.13], [1.54, 7.99, 19.13], [6.15, 5.32, 19.13], [4.61, 7.99, 19.13], [3.07, 5.32, 21.02], [1.54, 7.99, 21.02], [6.15, 5.32, 21.02], [4.61, 7.99, 21.02], [4.61, 9.76, 21.65], [6.15, 7.1, 21.65], [1.54, 9.76, 21.65], [3.07, 7.1, 21.65], [4.61, 9.76, 23.54], [6.15, 7.1, 23.54], [1.54, 9.76, 23.54], [3.07, 7.1, 23.54], [3.07, 5.32, 24.16], [1.54, 7.99, 24.16], [6.15, 5.32, 24.16], [4.61, 7.99, 24.16], [3.07, 5.32, 26.05], [1.54, 7.99, 26.05], [6.15, 5.32, 26.05], [4.61, 7.99, 26.05], [1.53, 6.21, 26.69], [6.15, 8.87, 26.69], [4.61, 6.21, 26.67], [3.07, 8.88, 26.69], [1.53, 6.21, 28.58], [0.0, 8.87, 28.58], [4.61, 6.22, 28.53], [3.07, 8.88, 28.58], [3.09, 5.33, 29.18], [1.54, 7.99, 29.19], [6.13, 5.34, 29.21], [4.61, 7.98, 29.2], [3.15, 5.38, 31.03], [1.55, 7.99, 31.1], [6.06, 5.38, 31.1], [4.6, 7.92, 31.04], [6.12, 7.13, 31.6], [1.53, 9.79, 31.68], [3.11, 7.08, 31.6], [2.54, 0.29, 56.49], [5.74, 9.03, 55.62], [2.74, 3.81, 55.63], [5.77, 7.23, 55.4], [1.25, 9.99, 55.53], [2.78, 1.88, 55.56], [4.36, 4.64, 55.45], [4.09, 10.06, 55.58], [1.11, 4.67, 55.47], [2.63, 7.36, 55.38], [5.79, 1.95, 55.33], [1.13, 1.13, 54.17], [4.28, 1.12, 54.28], [2.69, 9.02, 54.26], [4.21, 6.38, 54.49], [1.14, 6.41, 54.37], [5.79, 3.77, 54.37], [2.74, 0.19, 53.22], [5.85, 5.47, 53.16], [1.23, 8.16, 53.11], [4.3, 2.82, 53.12], [5.73, 0.27, 53.12], [4.13, 8.19, 53.12], [2.67, 5.67, 53.17], [1.05, 2.84, 53.12], [5.73, 9.06, 52.49], [2.65, 3.84, 52.52], [5.81, 2.0, 51.84], [2.78, 7.23, 51.87], [2.88, 0.11, 51.14], [5.96, 5.43, 51.14], [2.84, 8.89, 50.52], [4.48, 1.08, 50.52], [5.92, 3.56, 50.52], [1.41, 6.4, 50.52], [1.2, 1.08, 50.54], [4.28, 6.4, 50.54], [5.83, 9.05, 50.53], [2.76, 3.73, 50.53], [4.36, 2.81, 49.37], [1.28, 2.81, 49.37], [5.89, 0.14, 49.37], [1.28, 8.13, 49.37], [4.36, 8.13, 49.37], [2.82, 5.47, 49.37], [5.95, 1.88, 48.22], [2.88, 7.21, 48.22], [4.44, 9.86, 48.21], [1.36, 4.53, 48.21], [2.79, 2.05, 48.22], [1.16, 9.86, 48.22], [5.87, 7.37, 48.22], [4.23, 4.54, 48.22], [2.75, 0.18, 47.6], [5.83, 5.51, 47.6], [2.86, 3.67, 46.9], [5.94, 8.99, 46.9], [6.05, 1.83, 46.21], [2.98, 7.15, 46.21], [6.01, 10.61, 45.59], [1.5, 2.8, 45.59], [2.94, 5.28, 45.59], [4.58, 8.12, 45.59], [4.37, 2.8, 45.61], [1.29, 8.12, 45.61], [2.85, 0.12, 45.59], [5.93, 5.45, 45.59], [1.38, 4.53, 44.44], [4.45, 4.53, 44.44], [2.91, 1.86, 44.44], [4.45, 9.85, 44.44], [1.38, 9.85, 44.44], [5.99, 7.19, 44.44], [2.97, 3.61, 43.29], [6.05, 8.93, 43.29], [1.45, 0.93, 43.27], [4.53, 6.26, 43.27], [5.96, 3.77, 43.28], [4.32, 0.93, 43.28], [2.89, 9.09, 43.28], [1.25, 6.26, 43.28], [5.92, 1.9, 42.67], [2.85, 7.23, 42.67], [6.03, 5.39, 41.97], [2.96, 0.07, 41.97], [3.07, 3.55, 41.28], [6.15, 8.87, 41.28], [3.03, 1.68, 40.66], [4.67, 4.52, 40.66], [6.1, 7.0, 40.66], [1.59, 9.84, 40.66], [1.39, 4.52, 40.67], [4.46, 9.84, 40.67], [6.02, 1.85, 40.66], [2.95, 7.17, 40.66], [4.54, 6.25, 39.5], [1.47, 6.25, 39.51], [6.08, 3.58, 39.51], [1.47, 0.92, 39.5], [4.54, 0.92, 39.51], [3.01, 8.91, 39.51], [6.14, 5.33, 38.35], [3.06, 0.0, 38.35], [4.62, 2.65, 38.34], [1.55, 7.98, 38.34], [2.98, 5.49, 38.35], [1.34, 2.65, 38.35], [6.06, 0.17, 38.35], [4.42, 7.98, 38.35], [2.97, 3.6, 37.82], [6.03, 8.94, 37.8], [3.01, 7.13, 37.1], [6.14, 1.77, 37.07], [0.18, 5.2, 36.47], [3.21, 10.58, 36.36], [0.06, 3.41, 35.64], [1.7, 6.25, 35.69], [3.12, 8.67, 35.78], [4.81, 0.93, 35.76], [4.71, 6.18, 35.56], [1.51, 0.89, 35.71], [3.11, 3.53, 35.73], [0.04, 8.84, 35.73], [1.59, 8.05, 34.59], [4.64, 8.03, 34.6], [3.13, 5.28, 34.62], [4.62, 2.56, 34.59], [1.63, 2.59, 34.59], [0.04, 10.6, 34.57], [3.15, 7.04, 33.39], [0.09, 1.74, 33.38], [1.64, 4.38, 33.59], [4.65, 9.75, 33.64], [6.14, 7.18, 33.36], [4.54, 4.4, 33.35], [3.1, 1.89, 33.37], [1.45, 9.7, 33.38], [0.02, 5.31, 33.87], [4.59, 9.78, 31.64], [1.55, 4.42, 31.5]], "relaxed_positions_A": [[3.07, 1.77, 7.51], [4.51, 0.94, 8.44], [3.07, 3.44, 8.43], [1.63, 0.94, 8.44], [6.14, 3.55, 8.57], [6.14, 10.65, 8.78], [4.69, 2.71, 9.13], [3.07, 10.55, 9.13], [1.45, 2.71, 9.13], [6.15, 10.65, 10.84], [4.6, 2.66, 11.01], [3.07, 0.01, 11.01], [1.54, 2.66, 11.01], [1.55, 4.44, 11.58], [3.07, 1.77, 11.61], [4.6, 4.44, 11.58], [6.15, 1.76, 11.58], [1.54, 4.44, 13.48], [3.07, 1.77, 13.48], [4.61, 4.44, 13.48], [6.15, 1.77, 13.48], [0.0, 0.0, 14.1], [4.61, 2.66, 14.1], [3.07, 0.0, 14.1], [1.54, 2.66, 14.1], [0.0, 0.0, 15.99], [4.61, 2.66, 15.99], [3.07, 0.0, 15.99], [1.54, 2.66, 15.99], [4.61, 0.89, 16.62], [3.07, 3.55, 16.62], [1.54, 0.89, 16.62], [6.15, 3.55, 16.62], [4.61, 0.89, 18.51], [3.07, 3.55, 18.51], [1.54, 0.89, 18.51], [6.15, 3.55, 18.51], [0.0, 0.0, 19.13], [4.61, 2.66, 19.13], [3.07, 0.0, 19.13], [1.54, 2.66, 19.13], [0.0, 0.0, 21.02], [4.61, 2.66, 21.02], [3.07, 0.0, 21.02], [1.54, 2.66, 21.02], [1.54, 4.44, 21.65], [3.07, 1.77, 21.65], [4.61, 4.44, 21.65], [6.15, 1.77, 21.65], [1.54, 4.44, 23.54], [3.07, 1.77, 23.54], [4.61, 4.44, 23.54], [6.15, 1.77, 23.54], [0.0, 0.0, 24.16], [4.61, 2.66, 24.16], [3.07, 0.0, 24.16], [1.54, 2.66, 24.16], [0.0, 0.0, 26.05], [4.61, 2.66, 26.05], [3.07, 0.0, 26.05], [1.54, 2.66, 26.05], [4.61, 0.89, 26.69], [3.07, 3.55, 26.68], [1.54, 0.89, 26.67], [0.0, 3.55, 26.69], [4.61, 0.88, 28.59], [3.08, 3.55, 28.58], [1.53, 0.88, 28.53], [0.0, 3.55, 28.59], [0.01, 0.0, 29.21], [4.61, 2.65, 29.19], [3.05, 0.01, 29.22], [1.54, 2.64, 29.2], [0.08, 0.04, 31.07], [4.62, 2.65, 31.11], [2.97, 0.06, 31.09], [1.55, 2.56, 31.06], [3.06, 1.77, 31.69], [4.57, 4.44, 31.61], [0.04, 1.76, 31.62], [6.15, 7.1, 7.51], [1.44, 6.26, 8.44], [6.14, 8.76, 8.43], [4.7, 6.27, 8.44], [3.07, 8.87, 8.57], [3.07, 5.32, 8.78], [1.62, 8.03, 9.13], [6.14, 5.22, 9.13], [4.52, 8.04, 9.13], [3.07, 5.32, 10.84], [1.53, 7.98, 11.01], [6.15, 5.33, 11.01], [4.62, 7.98, 11.01], [4.62, 9.77, 11.58], [6.15, 7.1, 11.61], [1.52, 9.77, 11.58], [3.07, 7.09, 11.58], [4.61, 9.76, 13.48], [6.15, 7.1, 13.48], [1.54, 9.76, 13.48], [3.07, 7.1, 13.48], [3.07, 5.32, 14.1], [1.54, 7.99, 14.1], [6.15, 5.32, 14.1], [4.61, 7.99, 14.1], [3.07, 5.32, 15.99], [1.54, 7.99, 15.99], [6.15, 5.32, 15.99], [4.61, 7.99, 15.99], [1.54, 6.21, 16.62], [0.0, 8.87, 16.62], [4.61, 6.21, 16.62], [3.07, 8.87, 16.62], [1.54, 6.21, 18.51], [0.0, 8.87, 18.51], [4.61, 6.21, 18.51], [3.07, 8.87, 18.51], [3.07, 5.32, 19.13], [1.54, 7.99, 19.13], [6.15, 5.32, 19.13], [4.61, 7.99, 19.13], [3.07, 5.32, 21.02], [1.54, 7.99, 21.02], [6.15, 5.32, 21.02], [4.61, 7.99, 21.02], [4.61, 9.76, 21.65], [6.15, 7.1, 21.65], [1.54, 9.76, 21.65], [3.07, 7.1, 21.65], [4.61, 9.76, 23.54], [6.15, 7.1, 23.54], [1.54, 9.76, 23.54], [3.07, 7.1, 23.54], [3.07, 5.32, 24.16], [1.54, 7.99, 24.16], [6.15, 5.32, 24.16], [4.61, 7.99, 24.16], [3.07, 5.32, 26.05], [1.54, 7.99, 26.05], [6.15, 5.32, 26.05], [4.61, 7.99, 26.05], [1.53, 6.21, 26.69], [6.15, 8.87, 26.69], [4.61, 6.21, 26.67], [3.07, 8.88, 26.69], [1.53, 6.21, 28.59], [0.0, 8.87, 28.58], [4.62, 6.22, 28.54], [3.07, 8.88, 28.58], [3.09, 5.33, 29.19], [1.54, 7.99, 29.19], [6.13, 5.33, 29.22], [4.61, 7.98, 29.2], [3.15, 5.38, 31.04], [1.55, 7.99, 31.12], [6.05, 5.39, 31.13], [4.6, 7.92, 31.06], [6.12, 7.14, 31.62], [1.53, 9.77, 31.7], [3.1, 7.09, 31.62], [2.55, 0.28, 56.52], [5.75, 9.03, 55.65], [2.75, 3.8, 55.66], [5.78, 7.22, 55.43], [1.26, 9.98, 55.56], [2.79, 1.88, 55.58], [4.37, 4.63, 55.48], [4.1, 10.05, 55.61], [1.12, 4.66, 55.49], [2.64, 7.36, 55.41], [5.8, 1.94, 55.36], [1.14, 1.12, 54.2], [4.29, 1.11, 54.31], [2.7, 9.02, 54.29], [4.22, 6.38, 54.52], [1.15, 6.4, 54.4], [5.8, 3.76, 54.4], [2.75, 0.18, 53.25], [5.86, 5.47, 53.19], [1.24, 8.15, 53.14], [4.31, 2.81, 53.14], [5.74, 0.26, 53.15], [4.14, 8.18, 53.15], [2.68, 5.66, 53.19], [1.06, 2.84, 53.14], [5.74, 9.05, 52.52], [2.66, 3.83, 52.55], [5.82, 1.99, 51.87], [2.79, 7.22, 51.9], [2.9, 0.1, 51.17], [5.97, 5.42, 51.17], [2.85, 8.88, 50.55], [4.49, 1.07, 50.55], [5.93, 3.56, 50.55], [1.42, 6.39, 50.55], [1.21, 1.07, 50.57], [4.29, 6.39, 50.57], [5.84, 9.04, 50.55], [2.77, 3.72, 50.55], [4.37, 2.8, 49.4], [1.29, 2.8, 49.4], [5.9, 0.14, 49.4], [1.29, 8.12, 49.4], [4.37, 8.12, 49.4], [2.83, 5.46, 49.4], [5.96, 1.88, 48.25], [2.89, 7.2, 48.25], [4.45, 9.85, 48.23], [1.37, 4.53, 48.23], [2.81, 2.04, 48.25], [1.17, 9.85, 48.25], [5.88, 7.37, 48.25], [4.24, 4.53, 48.25], [2.76, 0.17, 47.63], [5.84, 5.5, 47.63], [2.87, 3.66, 46.93], [5.95, 8.99, 46.93], [6.06, 1.82, 46.24], [2.99, 7.14, 46.24], [6.02, 10.6, 45.62], [1.51, 2.79, 45.62], [2.95, 5.28, 45.62], [4.59, 8.11, 45.62], [4.38, 2.79, 45.64], [1.31, 8.11, 45.64], [2.86, 0.12, 45.62], [5.94, 5.44, 45.62], [1.39, 4.52, 44.46], [4.46, 4.52, 44.47], [2.92, 1.86, 44.47], [4.46, 9.84, 44.46], [1.39, 9.84, 44.47], [6.0, 7.18, 44.47], [2.98, 3.6, 43.31], [6.06, 8.92, 43.31], [1.47, 0.92, 43.3], [4.54, 6.25, 43.3], [5.97, 3.76, 43.31], [4.33, 0.93, 43.31], [2.9, 9.09, 43.31], [1.26, 6.25, 43.31], [5.93, 1.89, 42.7], [2.86, 7.22, 42.7], [6.04, 5.38, 42.0], [2.97, 0.06, 42.0], [3.08, 3.54, 41.31], [6.16, 8.86, 41.31], [3.04, 1.67, 40.69], [4.68, 4.51, 40.69], [6.11, 7.0, 40.69], [1.6, 9.83, 40.69], [1.4, 4.51, 40.7], [4.47, 9.83, 40.7], [6.03, 1.84, 40.69], [2.96, 7.16, 40.69], [4.55, 6.24, 39.53], [1.48, 6.24, 39.54], [6.09, 3.58, 39.54], [1.48, 0.92, 39.53], [4.55, 0.92, 39.54], [3.02, 8.9, 39.54], [6.15, 5.32, 38.38], [3.08, -0.01, 38.38], [4.63, 2.64, 38.37], [1.56, 7.97, 38.37], [2.99, 5.48, 38.38], [1.35, 2.65, 38.38], [6.07, 0.16, 38.38], [4.43, 7.97, 38.38], [2.98, 3.59, 37.81], [6.04, 8.94, 37.79], [3.02, 7.13, 37.11], [6.15, 1.77, 37.08], [0.16, 5.21, 36.48], [3.2, 10.58, 36.37], [0.07, 3.41, 35.67], [1.69, 6.24, 35.71], [3.12, 8.67, 35.8], [4.82, 0.92, 35.78], [4.7, 6.19, 35.6], [1.51, 0.88, 35.72], [3.12, 3.52, 35.75], [0.03, 8.84, 35.75], [1.59, 8.05, 34.6], [4.64, 8.03, 34.61], [3.13, 5.28, 34.64], [4.63, 2.56, 34.6], [1.64, 2.58, 34.6], [0.03, 10.6, 34.58], [3.15, 7.04, 33.41], [0.09, 1.74, 33.41], [1.66, 4.37, 33.62], [4.64, 9.75, 33.66], [6.14, 7.19, 33.38], [4.54, 4.4, 33.37], [3.11, 1.89, 33.4], [1.44, 9.69, 33.41], [0.04, 5.31, 33.8], [4.59, 9.78, 31.66], [1.55, 4.42, 31.52]], "largest_force_eV_per_A": 0.022}, "notes_on_the_results": {"warnings": ["The slab of SiC carries a field. The values are less sure for that.", "Alone, the slab of SiC has states deep in its gap, as a face that isn't fully reconstructed does. Its bare levels, the dipole and the work may therefore be far from a real surface's, and so may the line-up where the crystals hardly bond.", "The slab of Zn₂SnO₄ carries a field. The values are less sure for that.", "Zn₂SnO₄'s bare levels, and so the dipole, are those of its partly filled plane, and may be far from a real surface's. So may the line-up, where the crystals hardly bond.", "The joined cell has rearranged, moving an atom of Zn in Zn₂SnO₄ by 2.1 Å, and another search could end elsewhere.", "The crystals have begun to react or mix, and the values include that. These atoms have lost at least half of their shortest bonds to their own crystal, and are bonded to the other: 1 O of Zn₂SnO₄ (from Zn to Si) and 2 Zn of Zn₂SnO₄ (from O to C).", "Alone, the slab of Zn₂SnO₄ has rearranged, moving an atom of Zn by 1.9 Å. Its bare levels are that slab's, and the work is measured against it.", "The joined cell is the search's own, and wasn't started again from the lower bare film, so it may not be the lowest. A lower one would have a higher work, and could have another line-up and dipole.", "The comparison with measurements had each search's own bare slabs and joined cell, so it doesn't test a work that is found this way."], "why_null": "Values of valence_offset_eV, conduction_offset_eV, interface_dipole_eV and alignment that aren't known to be sound are left out."}, "run_times": ["structure search with the learned potential PET-MAD and D3 (300 atoms): 1,217 s on 16 vCPUs (AMD EPYC).", "r²SCAN+rVV10 potentials and edges of a bulk crystal in our DFT code, 2 runs (8 to 14 atoms): 9 to 10 s each on 16 vCPUs (AMD EPYC).", "HSE06 band edges of a bulk crystal in our DFT code, 2 runs (8 to 14 atoms): 6 to 15 s each on 16 vCPUs (AMD EPYC).", "r²SCAN+rVV10 relaxation of a slab in our DFT code, 3 runs (140 to 300 atoms): 196 to 1,675 s each on 16 vCPUs (AMD EPYC, Intel Xeon).", "r²SCAN+rVV10 single point of a slab in our DFT code, 3 runs (140 to 300 atoms): 136 to 503 s each on 16 vCPUs (Intel Xeon).", "r²SCAN+rVV10 relaxation of the film that starts from the table's slab in our DFT code (140 atoms): 394 s on 16 vCPUs (Intel Xeon).", "r²SCAN+rVV10 single point of the film that starts from the table's slab in our DFT code (140 atoms): 329 s on 16 vCPUs (Intel Xeon).", "HSE06 band edges of SiC, at listed points and over the zone, in our DFT code (8 atoms): 7 s on 16 vCPUs (AMD EPYC).", "HSE06 band edges of Zn₂SnO₄, at listed points and over the zone, in our DFT code (14 atoms): 13 s on 16 vCPUs (Intel Xeon)."]}